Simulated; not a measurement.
{"material": "P6₃/mmc BaAgSb(0001) on R-3m LiCoO₂(0001)", "family": "junctions of semiconductors and insulators", "design": {"substrate": "LiCoO2", "film": "BaAgSb", "fit": 1}, "method": "One abrupt interface between two stoichiometric slabs in vacuum, at 0 K, with the film strained to the substrate. Indices are on the axes of each space group's standard setting. Each crystal was relaxed beforehand in r²SCAN+rVV10 in VASP. The learned potential PET-MAD ranked its faces and endings, and with D3 chose the arrangement, and but for magnetic metals and some other magnets set the film's thinning and inner displacements and each slab's far face, which DFT holds as they are. r²SCAN+rVV10 in our DFT code (PAW, 480 eV, dipole correction) relaxed up to 6 Å on each side of the interface, and the same atoms of each slab alone, for up to three pairs of endings. The values are those of the pair with the highest work of separation less the cost of its two cuts, which is the potential's less what the bare slabs gain in DFT. Band edges are those of the unstrained bulk crystals in HSE06, plus any spin–orbit shift from r²SCAN in VASP, lined up by the atoms' potentials in each slab's middle, and followed to the interface along any field there.", "check_against_measurements": {"summary": "The valence offsets were compared with published measurements on 103 pairs, whatever face was measured, and the conduction offsets on 40, many of them derived from measured gaps. They were 0.91 and 0.93 eV off (root mean square). Half of the valence offsets were within 0.38 eV, but 19 missed by over 1 eV, and the worst by 3.9 eV. Sorted afterwards, those with a face that is said to be made neutral by a partly filled plane, or with a warning of a field, did no better than predicting no change, and those with a gap of over 6 eV were about 1.2 eV off. The work and the dipole are unchecked. About a fifth of the library was added after this comparison: most of its magnets, ordered alloys and semimetals, every crystal of over 24 atoms, and those with Pr, Nd or a noble gas.", "properties": {"valence offset": {"bar": "missed, with a mean error in a change of 0.92 eV, against a bar of 0.35 and 1.76 for predicting no change", "least_change_taken_as_resolved": "0.95 eV"}, "conduction offset": {"bar": "missed, with a mean error in a change of 0.70 eV, against a bar of 0.35 and 1.42 for predicting no change", "least_change_taken_as_resolved": "0.95 eV"}}}, "known_limit": "Our DFT code often warns that a k-mesh, which is shifted off Γ, lacks the crystal's symmetry. For 107 bulk crystals with that warning, the HSE06 gaps were within 0.1 eV of VASP's. Its effect on the slabs is untested.", "warnings": ["LiCoO₂ is taken to have no magnetic order, and so has no spin here, whether or not r²SCAN would give it a moment.", "Nothing tests how far the two crystals would react in time, or whether this interface could be grown. Other faces, endings or oxygen contents can give very different values."], "caution": "Some of these results are doubtful; see the notes after them.", "substrate": {"formula": "LiCoO2", "space_group": "R-3m", "lattice_lengths_A": [2.803, 2.803, 13.86], "face": "(0001)", "cells_in_the_ending": 2, "outer_planes_before_relaxing": "Li, O₂ at 1.3 Å, Co₂ at 2.3 Å", "on_the_relaxed_bare_face": "each element's outermost atom lies at a depth of 0.0 Å for Li, 0.9 Å for O and 1.9 Å for Co", "hse06_gap_eV": 4.25, "r2scan_rvv10_gap_without_spin_orbit_coupling_eV": 1.92, "spin_orbit_coupling_included": false, "bare_ionisation_energy_eV": 4.05, "bare_electron_affinity_eV": -0.21}, "film": {"formula": "BaAgSb", "space_group": "P6_3/mmc", "lattice_lengths_A": [4.844, 4.844, 9.208], "face": "(0001)", "cells_in_the_ending": 2, "outer_planes_before_relaxing": "Ba, Ag₂Sb₂ at 2.3 Å", "on_the_relaxed_bare_face": "each element's outermost atom lies at a depth of 0.0 Å for Ba, 1.7 Å for Sb and 1.8 Å for Ag", "note": "The lattice lengths are the unstrained crystal's, and the bare levels the strained film's.", "hse06_gap_eV": 0.35, "r2scan_rvv10_gap_without_spin_orbit_coupling_eV": 0.26, "spin_orbit_coupling_included": true, "bare_ionisation_energy_eV": 1.1, "bare_electron_affinity_eV": 0.75}, "fit": "2 cells of BaAgSb(0001) on 6 of LiCoO₂(0001), with [2-1-10] along [1-100], in 40.8 Å² and 126 atoms; the film is strained by +0.2% and +0.2% in the plane and −0.1% along its normal", "values": {"valence_offset_eV": 3.28, "conduction_offset_eV": -0.62, "work_of_separation_J_per_m2": 1.13, "shortest_distance_across_A": 2.62, "interface_dipole_eV": 0.33, "alignment": "straddling (type I), with the lower conduction edge in BaAgSb and the higher valence edge in BaAgSb"}, "standard_errors": {}, "definitions": {"valence_offset_eV": "The film's valence edge less the substrate's.", "conduction_offset_eV": "The film's conduction edge less the substrate's.", "work_of_separation_J_per_m2": "The energy to part the interface into two relaxed slabs, with the film still strained.", "shortest_distance_across_A": "The shortest distance between an atom of the substrate and one of the film.", "interface_dipole_eV": "How far joining raises the film's levels against the substrate's, from where a common vacuum level puts them."}, "search": ["the learned potential PET-MAD, with D3's dispersion, relaxed 32 placings, and has a work of separation of 1.23 J/m² for this one", "LiCoO₂(0001) is made neutral by a partly filled outer plane, and ends, before relaxing and in 2 cells of its face, in Li, O₂ at 1.3 Å, Co₂ at 2.3 Å", "BaAgSb(0001) is made neutral by a partly filled outer plane, and ends, before relaxing and in 2 cells of its face, in Ba, Ag₂Sb₂ at 2.3 Å"], "other_endings": [], "bonding": "shortest distance across 2.62 Å (Ba–O, the film's atom first); contacts within 1.17 times their covalent radii and 0.7 Å of both atoms' shortest: Ba–O 7.3 per nm² at 2.62–2.67 Å, Sb–Li 2.4 per nm² at 2.90 Å, Ag–Li 2.4 per nm² at 2.98 Å, Ba–Li 9.8 per nm² at 3.03–3.14 Å", "structure": {"cell_A": [[-4.205, -2.428, 0.0], [4.205, -7.283, 0.0], [0.0, 0.0, 56.0]], "symbols": "Li O O Co Co O O Li Li O O Co Co O O Li Li O O Co Co O O Li Li O O Co Co O O Li Li O O Co Co O O Li Li O O Co Co O O Li Li O O Co Co O O Li Li O O Co Co O O Li Li O O Co Co O O Li Li O O Co Co O O Li Li O O Co Co O O Li Li O O Co Co O O Li Ba Ag Sb Ag Sb Ba Ba Ag Sb Ag Sb Ba Ba Ag Sb Ag Sb Ba Ba Ag Sb Ag Sb Ba Ba Ag Sb Ag Sb Ba", "substrate_atoms": 96, "positions_from_the_learned_potential_A": [[-0.04, -6.5, 7.44], [-1.39, -7.28, 8.38], [-0.02, -4.87, 8.32], [1.41, -5.66, 9.34], [-1.41, -5.67, 9.39], [0.01, -6.47, 10.39], [1.39, -4.06, 10.37], [0.0, -4.86, 11.68], [-1.4, -7.28, 11.69], [-1.4, -5.66, 12.99], [1.4, -5.66, 12.99], [1.4, -4.05, 14.01], [0.0, -6.47, 14.01], [0.0, -4.86, 15.03], [-1.4, -7.28, 15.03], [1.4, -5.66, 16.32], [-1.4, -5.66, 16.32], [-0.0, -6.47, 17.61], [1.4, -4.05, 17.61], [-1.4, -7.28, 18.63], [0.0, -4.86, 18.63], [1.4, -5.66, 19.65], [-1.4, -5.66, 19.65], [1.4, -4.04, 20.95], [-0.0, -6.47, 20.95], [-0.02, -4.85, 22.24], [-1.39, -7.27, 22.26], [-1.4, -5.67, 23.28], [1.41, -5.67, 23.25], [1.39, -4.07, 24.27], [0.02, -6.48, 24.28], [0.13, -5.0, 25.3], [-1.44, -4.07, 7.44], [-2.79, -4.85, 8.38], [-1.42, -2.44, 8.32], [0.01, -3.23, 9.34], [-2.81, -3.24, 9.39], [-1.39, -4.04, 10.39], [-0.02, -1.63, 10.37], [-1.4, -2.43, 11.68], [-2.8, -4.85, 11.69], [-2.8, -3.24, 12.99], [-0.0, -3.24, 12.99], [0.0, -1.62, 14.01], [-1.4, -4.05, 14.01], [-1.4, -2.43, 15.03], [-2.8, -4.86, 15.03], [0.0, -3.24, 16.32], [-2.8, -3.24, 16.32], [-1.4, -4.05, 17.61], [-0.0, -1.62, 17.61], [-2.8, -4.86, 18.63], [-1.4, -2.43, 18.63], [0.0, -3.24, 19.65], [-2.8, -3.24, 19.65], [-0.01, -1.62, 20.95], [-1.4, -4.05, 20.96], [-1.41, -2.44, 22.25], [-2.79, -4.85, 22.27], [-2.81, -3.23, 23.29], [0.01, -3.23, 23.25], [-0.02, -1.62, 24.28], [-1.35, -4.01, 24.35], [-1.46, -2.23, 25.31], [-2.85, -1.64, 7.44], [-4.19, -2.42, 8.38], [1.38, -7.29, 8.32], [-1.39, -0.81, 9.34], [-0.01, -8.1, 9.39], [-2.79, -1.61, 10.39], [2.79, -6.48, 10.37], [1.4, -7.28, 11.68], [-4.2, -2.43, 11.69], [-0.0, -8.09, 12.99], [2.8, -8.09, 12.99], [2.8, -6.47, 14.01], [1.4, -8.9, 14.01], [1.4, -7.28, 15.03], [0.0, -9.71, 15.03], [2.8, -8.09, 16.32], [0.0, -8.09, 16.32], [1.4, -8.9, 17.61], [2.8, -6.47, 17.61], [0.0, -9.71, 18.63], [1.4, -7.28, 18.63], [2.8, -8.09, 19.65], [0.0, -8.09, 19.65], [2.8, -6.47, 20.94], [-2.8, -1.62, 20.96], [1.39, -7.29, 22.24], [-4.18, -2.43, 22.26], [-0.01, -8.1, 23.29], [2.8, -8.08, 23.25], [2.77, -6.49, 24.25], [1.41, -8.87, 24.29], [1.41, -7.27, 25.43], [1.38, -7.25, 48.56], [-1.37, -7.32, 46.5], [0.06, -4.95, 46.55], [-1.32, -2.58, 46.73], [-4.15, -2.51, 46.77], [1.47, -7.39, 44.32], [-2.76, -4.91, 44.38], [0.05, -4.94, 42.04], [-1.35, -7.37, 42.04], [-4.15, -2.52, 42.04], [-1.35, -2.52, 42.04], [1.46, -7.37, 39.74], [-2.75, -4.94, 39.74], [-1.35, -7.37, 37.44], [0.05, -4.94, 37.44], [-1.35, -2.52, 37.44], [-4.15, -2.52, 37.44], [1.46, -7.37, 35.15], [-2.75, -4.94, 35.15], [0.05, -4.94, 32.85], [-1.35, -7.37, 32.85], [-4.15, -2.52, 32.85], [-1.35, -2.52, 32.85], [1.44, -7.35, 30.5], [-2.74, -4.96, 30.54], [-1.32, -7.42, 28.15], [0.07, -4.96, 28.21], [-1.39, -2.44, 28.27], [-4.16, -2.5, 28.33], [-2.77, -4.89, 26.3]], "relaxed_positions_A": [[-0.04, -6.5, 7.44], [-1.39, -7.28, 8.38], [-0.02, -4.87, 8.32], [1.41, -5.66, 9.34], [-1.41, -5.67, 9.39], [0.01, -6.47, 10.39], [1.39, -4.06, 10.37], [0.0, -4.86, 11.68], [-1.4, -7.28, 11.69], [-1.4, -5.66, 12.99], [1.4, -5.66, 12.99], [1.4, -4.05, 14.01], [0.0, -6.47, 14.01], [0.0, -4.86, 15.03], [-1.4, -7.28, 15.03], [1.4, -5.66, 16.32], [-1.4, -5.66, 16.32], [0.0, -6.47, 17.61], [1.4, -4.05, 17.61], [-1.4, -7.28, 18.63], [0.0, -4.86, 18.63], [1.4, -5.66, 19.65], [-1.4, -5.66, 19.65], [1.4, -4.05, 20.94], [0.0, -6.47, 20.95], [-0.02, -4.85, 22.23], [-1.39, -7.27, 22.24], [-1.4, -5.67, 23.27], [1.41, -5.67, 23.24], [1.39, -4.06, 24.25], [0.03, -6.48, 24.27], [0.13, -4.99, 25.31], [-1.44, -4.07, 7.44], [-2.79, -4.85, 8.38], [-1.42, -2.44, 8.32], [0.01, -3.23, 9.34], [-2.81, -3.24, 9.39], [-1.39, -4.04, 10.39], [-0.02, -1.63, 10.37], [-1.4, -2.43, 11.68], [-2.8, -4.85, 11.69], [-2.8, -3.24, 12.99], [0.0, -3.24, 12.99], [0.0, -1.62, 14.01], [-1.4, -4.05, 14.01], [-1.4, -2.43, 15.03], [-2.8, -4.86, 15.03], [0.0, -3.24, 16.32], [-2.8, -3.24, 16.32], [-1.4, -4.05, 17.61], [0.0, -1.62, 17.61], [-2.8, -4.86, 18.63], [-1.4, -2.43, 18.63], [0.0, -3.24, 19.65], [-2.8, -3.24, 19.65], [-0.0, -1.61, 20.94], [-1.4, -4.04, 20.95], [-1.41, -2.44, 22.24], [-2.79, -4.84, 22.26], [-2.81, -3.23, 23.28], [0.01, -3.23, 23.24], [-0.02, -1.63, 24.27], [-1.35, -4.01, 24.33], [-1.46, -2.22, 25.33], [-2.85, -1.64, 7.44], [-4.19, -2.42, 8.38], [1.38, -7.29, 8.32], [-1.39, -0.81, 9.34], [-0.01, -8.1, 9.39], [-2.79, -1.61, 10.39], [2.79, -6.48, 10.37], [1.4, -7.28, 11.68], [-4.2, -2.43, 11.69], [0.0, -8.09, 12.99], [2.8, -8.09, 12.99], [2.8, -6.47, 14.01], [1.4, -8.9, 14.01], [1.4, -7.28, 15.03], [0.0, -9.71, 15.03], [2.8, -8.09, 16.32], [0.0, -8.09, 16.32], [1.4, -8.9, 17.61], [2.8, -6.47, 17.61], [0.0, -9.71, 18.63], [1.4, -7.28, 18.63], [2.8, -8.09, 19.65], [0.0, -8.09, 19.65], [2.8, -6.48, 20.94], [-2.8, -1.62, 20.95], [1.39, -7.29, 22.22], [-4.19, -2.43, 22.25], [-0.02, -8.1, 23.28], [2.8, -8.08, 23.24], [2.77, -6.49, 24.24], [1.41, -8.87, 24.28], [1.39, -7.27, 25.47], [1.38, -7.26, 48.56], [-1.37, -7.33, 46.5], [0.06, -4.96, 46.56], [-1.32, -2.59, 46.73], [-4.15, -2.52, 46.77], [1.47, -7.4, 44.32], [-2.76, -4.92, 44.38], [0.05, -4.95, 42.04], [-1.35, -7.38, 42.04], [-4.15, -2.52, 42.04], [-1.35, -2.52, 42.04], [1.46, -7.38, 39.74], [-2.75, -4.95, 39.74], [-1.35, -7.38, 37.45], [0.05, -4.95, 37.45], [-1.35, -2.52, 37.45], [-4.15, -2.52, 37.45], [1.46, -7.38, 35.15], [-2.75, -4.95, 35.15], [0.05, -4.95, 32.85], [-1.35, -7.38, 32.85], [-4.15, -2.52, 32.85], [-1.35, -2.52, 32.85], [1.45, -7.37, 30.52], [-2.74, -4.96, 30.58], [-1.31, -7.43, 28.18], [0.08, -4.99, 28.21], [-1.39, -2.46, 28.3], [-4.17, -2.51, 28.31], [-2.77, -4.89, 26.35]], "largest_force_eV_per_A": 0.009}, "notes_on_the_results": {"warnings": ["LiCoO₂'s bare levels, and so the dipole, are those of its partly filled plane, and may be far from a real surface's. So may the line-up, where the crystals hardly bond.", "BaAgSb's bare levels, and so the dipole, are those of its partly filled plane, and may be far from a real surface's. So may the line-up, where the crystals hardly bond."]}, "run_times": ["structure search with the learned potential PET-MAD and D3 (126 atoms): 225 s on 16 vCPUs (Intel Xeon).", "r²SCAN+rVV10 potentials and edges of a bulk crystal in our DFT code, 2 runs (4 to 6 atoms): 6 s each on 16 vCPUs (AMD EPYC).", "HSE06 band edges of a bulk crystal in our DFT code, 2 runs (4 to 6 atoms): 6 to 11 s each on 16 vCPUs (AMD EPYC).", "r²SCAN+rVV10 relaxation of a slab in our DFT code, 3 runs (30 to 126 atoms): 49 to 595 s each on 16 vCPUs (Intel Xeon).", "r²SCAN+rVV10 single point of a slab in our DFT code, 3 runs (30 to 126 atoms): 64 to 546 s each on 16 vCPUs (Intel Xeon)."]}